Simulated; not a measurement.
{"material": "P-42m AgIn₅Se₈(001) on Fd-3m ZnRh₂O₄(100)", "family": "junctions of semiconductors and insulators", "design": {"substrate": "ZnRh2O4", "film": "AgIn5Se8", "fit": 1}, "method": "One abrupt interface between two stoichiometric slabs in vacuum, at 0 K, with the film strained to the substrate. Indices are on the axes of each space group's standard setting. Each crystal was relaxed beforehand in r²SCAN+rVV10 in VASP. The learned potential PET-MAD ranked its faces and endings, and with D3 chose the arrangement, and but for magnetic metals and some other magnets set the film's thinning and inner displacements and each slab's far face, which DFT holds as they are. r²SCAN+rVV10 in our DFT code (PAW, 480 eV, dipole correction) relaxed up to 6 Å on each side of the interface, and the same atoms of each slab alone, for up to three pairs of endings. The values are those of the pair with the highest work of separation less the cost of its two cuts, which is the potential's less what the bare slabs gain in DFT. Band edges are those of the unstrained bulk crystals in HSE06, plus any spin–orbit shift from r²SCAN in VASP, lined up by the atoms' potentials in each slab's middle, and followed to the interface along any field there.", "check_against_measurements": {"summary": "The valence offsets were compared with published measurements on 103 pairs, whatever face was measured, and the conduction offsets on 40, many of them derived from measured gaps. They were 0.91 and 0.93 eV off (root mean square). Half of the valence offsets were within 0.38 eV, but 19 missed by over 1 eV, and the worst by 3.9 eV. Sorted afterwards, those with a face that is said to be made neutral by a partly filled plane, or with a warning of a field, did no better than predicting no change, and those with a gap of over 6 eV were about 1.2 eV off. The work and the dipole are unchecked. About a fifth of the library was added after this comparison: most of its magnets, ordered alloys and semimetals, every crystal of over 24 atoms, and those with Pr, Nd or a noble gas.", "properties": {"valence offset": {"bar": "missed, with a mean error in a change of 0.92 eV, against a bar of 0.35 and 1.76 for predicting no change", "least_change_taken_as_resolved": "0.95 eV"}, "conduction offset": {"bar": "missed, with a mean error in a change of 0.70 eV, against a bar of 0.35 and 1.42 for predicting no change", "least_change_taken_as_resolved": "0.95 eV"}}}, "known_limit": "Our DFT code often warns that a k-mesh, which is shifted off Γ, lacks the crystal's symmetry. For 107 bulk crystals with that warning, the HSE06 gaps were within 0.1 eV of VASP's. Its effect on the slabs is untested.", "warnings": ["Nothing tests how far the two crystals would react in time, or whether this interface could be grown. Other faces, endings or oxygen contents can give very different values."], "caution": "Some of these results are doubtful; see the notes after them.", "substrate": {"formula": "ZnRh2O4", "space_group": "Fd-3m", "lattice_lengths_A": [8.506, 8.506, 8.506], "face": "(100)", "cells_in_the_ending": 1, "outer_planes_before_relaxing": "RhO₂, Zn at 1.1 Å, Rh₂O₄ at 2.2 Å (the cut goes through a plane of Rh₂O₄, and leaves it partly filled, with RhO₂)", "on_the_relaxed_bare_face": "each element's outermost atom lies at a depth of 0.0 Å for O, 0.3 Å for Rh and 1.4 Å for Zn", "hse06_gap_eV": 2.93, "r2scan_rvv10_gap_without_spin_orbit_coupling_eV": 1.38, "spin_orbit_coupling_included": true, "bare_ionisation_energy_eV": 6.65, "bare_electron_affinity_eV": 3.72}, "film": {"formula": "AgIn5Se8", "space_group": "P-42m", "lattice_lengths_A": [5.809, 5.809, 11.733], "face": "(001)", "cells_in_the_ending": 2, "outer_planes_before_relaxing": "Ag, Se₄ at 1.4 Å, In₄ at 2.9 Å", "on_the_relaxed_bare_face": "each element's outermost atom lies at a depth of 0.0 Å for Ag, 0.1 Å for Se and 1.6 Å for In", "note": "The lattice lengths are the unstrained crystal's, and the bare levels the strained film's.", "hse06_gap_eV": 1.18, "r2scan_rvv10_gap_without_spin_orbit_coupling_eV": 0.64, "spin_orbit_coupling_included": true, "bare_ionisation_energy_eV": 6.06, "bare_electron_affinity_eV": 4.88}, "fit": "2 cells of AgIn₅Se₈(001) on 2 of ZnRh₂O₄(100), with [100] along [011], in 72.3 Å² and 210 atoms; the film is strained by +3.5% and +3.5% in the plane and −4.5% along its normal", "values": {"valence_offset_eV": 0.83, "conduction_offset_eV": -0.93, "work_of_separation_J_per_m2": 1.49, "shortest_distance_across_A": 2.11, "interface_dipole_eV": 0.24, "alignment": "straddling (type I), with the lower conduction edge in AgIn₅Se₈ and the higher valence edge in AgIn₅Se₈"}, "standard_errors": {}, "definitions": {"valence_offset_eV": "The film's valence edge less the substrate's.", "conduction_offset_eV": "The film's conduction edge less the substrate's.", "work_of_separation_J_per_m2": "The energy to part the interface into two relaxed slabs, with the film still strained.", "shortest_distance_across_A": "The shortest distance between an atom of the substrate and one of the film.", "interface_dipole_eV": "How far joining raises the film's levels against the substrate's, from where a common vacuum level puts them."}, "search": ["the learned potential PET-MAD, with D3's dispersion, relaxed 32 placings, and has a work of separation of 1.49 J/m² for this one", "ZnRh₂O₄ ends, before relaxing and in one cell of its face, in RhO₂, Zn at 1.1 Å, Rh₂O₄ at 2.2 Å (the cut goes through a plane of Rh₂O₄, and leaves it partly filled, with RhO₂)", "AgIn₅Se₈(001) is made neutral by a partly filled outer plane, and ends, before relaxing and in 2 cells of its face, in Ag, Se₄ at 1.4 Å, In₄ at 2.9 Å"], "other_endings": [], "bonding": "shortest distance across 2.11 Å (In–O, the film's atom first); contacts within 1.17 times their covalent radii and 0.7 Å of both atoms' shortest: In–O 4.1 per nm² at 2.11–2.26 Å, Ag–O 2.8 per nm² at 2.21–2.32 Å, Se–Rh 6.9 per nm² at 2.38–2.73 Å, Se–Zn 1.4 per nm² at 2.62 Å, Ag–Zn 1.4 per nm² at 2.75 Å", "structure": {"cell_A": [[6.014, 0.0, 0.0], [0.0, 12.029, 0.0], [0.0, 0.0, 57.6]], "symbols": "O Rh O Zn O O Rh Rh O O Zn O O Rh Rh O O Zn O O Rh Rh O O Zn O O Rh Rh O O Zn O O Rh Rh O O Zn O O Rh Rh O O Zn O O Rh Rh O O Zn O O Rh Rh O O Zn O O Rh Rh O O Zn O O Rh Rh O O Zn O Rh O O Rh O Zn O O Rh Rh O O Zn O O Rh Rh O O Zn O O Rh Rh O O Zn O O Rh Rh O O Zn O O Rh Rh O O Zn O O Rh Rh O O Zn O O Rh Rh O O Zn O O Rh Rh O O Zn O O Rh Rh O O Zn O O Rh Rh O O Zn O Rh O Ag Se Se Se Se In In In In Se Se Se Se In In Se Se Se Se In In In In Se Se Se Se Ag Ag Se Se Se Se In In In In Se Se Se Se In In Se Se Se Se In In In In Se Se Se Se Ag", "substrate_atoms": 154, "positions_from_the_learned_potential_A": [[1.67, 3.44, 6.52], [0.31, 4.63, 6.87], [4.83, 11.69, 6.98], [2.68, 2.93, 7.97], [6.01, 1.28, 8.9], [0.01, 4.56, 8.86], [4.53, 11.97, 8.85], [1.45, 11.95, 8.89], [2.99, 4.58, 9.0], [2.98, 1.32, 8.94], [5.99, 2.85, 9.98], [1.64, 0.0, 10.95], [4.38, 0.01, 10.95], [3.0, 1.5, 11.01], [3.01, 4.51, 11.02], [4.38, 3.0, 11.1], [1.62, 3.0, 11.1], [6.0, 12.03, 12.07], [3.01, 4.39, 13.05], [3.01, 1.62, 13.05], [1.5, 3.01, 13.14], [4.51, 3.01, 13.14], [0.0, 1.62, 13.22], [0.0, 4.39, 13.22], [3.01, 0.0, 14.2], [4.63, 3.01, 15.18], [1.39, 3.01, 15.18], [0.0, 4.51, 15.26], [0.0, 1.5, 15.26], [1.39, 0.0, 15.35], [4.63, 0.0, 15.35], [3.01, 3.01, 16.33], [6.01, 1.39, 17.31], [6.01, 4.63, 17.31], [4.51, 0.0, 17.39], [1.5, 0.0, 17.39], [3.01, 4.63, 17.47], [3.01, 1.39, 17.47], [0.0, 3.01, 18.45], [1.62, 0.0, 19.43], [4.39, 0.0, 19.43], [3.01, 1.5, 19.52], [3.01, 4.51, 19.52], [4.39, 3.01, 19.6], [1.62, 3.01, 19.6], [0.0, 0.0, 20.58], [3.01, 4.39, 21.56], [3.01, 1.62, 21.56], [1.5, 3.01, 21.64], [4.51, 3.01, 21.64], [0.0, 1.62, 21.72], [0.0, 4.39, 21.72], [3.01, 0.0, 22.71], [4.63, 3.01, 23.69], [1.39, 3.01, 23.69], [6.01, 4.51, 23.77], [0.0, 1.5, 23.77], [1.39, 0.0, 23.85], [4.63, 0.0, 23.85], [3.01, 2.98, 24.86], [6.01, 1.39, 25.82], [0.01, 4.61, 25.82], [4.5, 0.01, 25.9], [1.51, 0.01, 25.91], [3.02, 4.62, 26.02], [3.0, 1.39, 26.03], [0.13, 2.98, 26.99], [1.68, 12.0, 27.96], [4.41, 12.0, 27.91], [3.05, 1.51, 28.12], [3.05, 4.47, 28.06], [4.43, 3.01, 28.15], [1.7, 3.0, 28.09], [0.08, 11.86, 29.0], [3.18, 1.73, 30.12], [4.32, 3.39, 30.16], [5.59, 4.97, 30.47], [1.67, 9.45, 6.52], [0.31, 10.64, 6.87], [4.83, 5.68, 6.98], [2.68, 8.94, 7.97], [6.01, 7.3, 8.9], [0.01, 10.57, 8.86], [4.53, 5.96, 8.85], [1.45, 5.94, 8.89], [2.99, 10.6, 9.0], [2.98, 7.33, 8.94], [5.99, 8.86, 9.98], [1.64, 6.02, 10.95], [4.38, 6.02, 10.95], [3.0, 7.51, 11.01], [3.01, 10.52, 11.02], [4.38, 9.02, 11.1], [1.62, 9.02, 11.1], [6.0, 6.01, 12.07], [3.01, 10.41, 13.05], [3.01, 7.63, 13.05], [1.5, 9.02, 13.14], [4.51, 9.02, 13.14], [0.0, 7.63, 13.22], [0.0, 10.41, 13.22], [3.01, 6.01, 14.2], [4.63, 9.02, 15.18], [1.39, 9.02, 15.18], [0.0, 10.53, 15.26], [0.0, 7.52, 15.26], [1.39, 6.01, 15.35], [4.63, 6.01, 15.35], [3.01, 9.02, 16.33], [6.01, 7.4, 17.31], [6.01, 10.64, 17.31], [4.51, 6.01, 17.39], [1.5, 6.01, 17.39], [3.01, 10.64, 17.47], [3.01, 7.4, 17.47], [0.0, 9.02, 18.45], [1.62, 6.01, 19.43], [4.39, 6.01, 19.43], [3.01, 7.52, 19.52], [3.01, 10.53, 19.52], [4.39, 9.02, 19.6], [1.62, 9.02, 19.6], [0.0, 6.01, 20.58], [3.01, 10.41, 21.56], [3.01, 7.63, 21.56], [1.5, 9.02, 21.64], [4.51, 9.02, 21.64], [0.0, 7.63, 21.72], [0.0, 10.41, 21.72], [3.01, 6.01, 22.71], [4.63, 9.02, 23.69], [1.39, 9.02, 23.69], [6.01, 10.53, 23.77], [0.0, 7.52, 23.77], [1.39, 6.01, 23.85], [4.63, 6.01, 23.85], [3.01, 9.02, 24.83], [0.01, 7.37, 25.79], [6.01, 10.66, 25.79], [4.51, 6.0, 25.89], [1.52, 6.0, 25.88], [3.0, 10.68, 25.88], [3.02, 7.38, 25.91], [0.05, 9.02, 26.87], [1.67, 6.01, 27.92], [4.41, 6.03, 27.91], [3.04, 7.55, 27.98], [3.07, 10.46, 28.01], [4.46, 9.01, 28.02], [1.65, 9.01, 27.96], [0.06, 5.9, 28.94], [2.99, 7.8, 29.9], [3.98, 9.48, 30.12], [5.21, 11.03, 30.43], [1.23, 0.32, 51.08], [2.96, 2.06, 50.9], [5.73, 4.84, 50.97], [2.74, 7.81, 50.97], [5.52, 10.61, 50.9], [4.24, 0.32, 49.42], [1.2, 3.45, 49.46], [4.24, 6.33, 49.52], [1.26, 9.22, 49.46], [5.88, 1.73, 47.84], [2.65, 4.96, 47.82], [5.82, 7.71, 47.82], [2.6, 10.94, 47.85], [4.24, 3.33, 46.58], [4.24, 9.34, 46.58], [2.62, 1.71, 45.32], [5.86, 4.95, 45.32], [2.62, 7.72, 45.32], [5.86, 10.96, 45.32], [1.23, 3.33, 43.7], [4.24, 0.32, 43.7], [1.23, 9.34, 43.7], [4.24, 6.34, 43.7], [5.61, 1.96, 42.24], [2.87, 4.69, 42.24], [5.61, 7.98, 42.24], [2.87, 10.71, 42.24], [1.23, 0.32, 40.96], [1.23, 6.34, 40.96], [2.87, 1.96, 39.68], [5.61, 4.69, 39.67], [2.87, 7.98, 39.68], [5.61, 10.71, 39.67], [4.24, 0.32, 38.22], [1.23, 3.33, 38.22], [4.24, 6.34, 38.22], [1.23, 9.34, 38.22], [5.87, 1.7, 36.6], [2.61, 4.96, 36.6], [5.87, 7.71, 36.6], [2.61, 10.97, 36.6], [4.24, 3.33, 35.37], [4.24, 9.34, 35.37], [2.89, 1.71, 33.8], [5.93, 4.83, 34.03], [2.65, 7.66, 34.24], [5.58, 11.21, 34.14], [1.37, 3.28, 32.43], [4.21, 0.45, 31.66], [1.27, 9.53, 33.21], [4.59, 5.91, 32.06], [0.15, 1.91, 30.66], [2.54, 4.96, 30.86], [5.3, 8.31, 31.92], [2.29, 10.74, 31.19], [0.78, 8.4, 29.98]], "relaxed_positions_A": [[1.67, 3.44, 6.52], [0.31, 4.63, 6.87], [4.83, 11.69, 6.98], [2.68, 2.93, 7.97], [6.01, 1.28, 8.9], [0.01, 4.56, 8.86], [4.53, 11.97, 8.85], [1.45, 11.95, 8.89], [2.99, 4.58, 9.0], [2.98, 1.32, 8.94], [5.99, 2.85, 9.98], [1.64, 0.0, 10.95], [4.38, 0.01, 10.95], [3.0, 1.5, 11.01], [3.01, 4.51, 11.02], [4.38, 3.0, 11.1], [1.62, 3.0, 11.1], [6.0, 12.03, 12.07], [3.01, 4.39, 13.05], [3.01, 1.62, 13.05], [1.5, 3.01, 13.14], [4.51, 3.01, 13.14], [0.0, 1.62, 13.22], [0.0, 4.39, 13.22], [3.01, 0.0, 14.2], [4.63, 3.01, 15.18], [1.39, 3.01, 15.18], [0.0, 4.51, 15.26], [0.0, 1.5, 15.26], [1.39, 0.0, 15.35], [4.63, 0.0, 15.35], [3.01, 3.01, 16.33], [6.01, 1.39, 17.31], [6.01, 4.63, 17.31], [4.51, 0.0, 17.39], [1.5, 0.0, 17.39], [3.01, 4.63, 17.47], [3.01, 1.39, 17.47], [0.0, 3.01, 18.45], [1.62, 0.0, 19.43], [4.39, 0.0, 19.43], [3.01, 1.5, 19.52], [3.01, 4.51, 19.52], [4.39, 3.01, 19.6], [1.62, 3.01, 19.6], [0.0, 0.0, 20.58], [3.01, 4.39, 21.56], [3.01, 1.62, 21.56], [1.5, 3.01, 21.64], [4.51, 3.01, 21.64], [0.0, 1.62, 21.72], [0.0, 4.39, 21.72], [3.01, 0.0, 22.71], [4.63, 3.01, 23.69], [1.39, 3.01, 23.69], [6.01, 4.51, 23.77], [0.0, 1.5, 23.77], [1.39, 0.0, 23.85], [4.63, 0.0, 23.85], [3.01, 2.99, 24.86], [6.0, 1.41, 25.83], [0.02, 4.61, 25.83], [4.5, 0.03, 25.89], [1.5, 0.03, 25.9], [3.03, 4.6, 26.05], [3.0, 1.41, 26.04], [0.16, 3.0, 26.99], [1.68, 12.02, 27.96], [4.42, 12.03, 27.92], [3.05, 1.53, 28.14], [3.05, 4.48, 28.13], [4.43, 3.03, 28.21], [1.7, 3.01, 28.12], [0.09, 11.86, 29.02], [3.23, 1.67, 30.13], [4.39, 3.33, 30.19], [5.66, 4.92, 30.45], [1.67, 9.45, 6.52], [0.31, 10.64, 6.87], [4.83, 5.68, 6.98], [2.68, 8.94, 7.97], [6.01, 7.3, 8.9], [0.01, 10.57, 8.86], [4.53, 5.96, 8.85], [1.45, 5.94, 8.89], [2.99, 10.6, 9.0], [2.98, 7.33, 8.94], [5.99, 8.86, 9.98], [1.64, 6.02, 10.95], [4.38, 6.02, 10.95], [3.0, 7.51, 11.01], [3.01, 10.52, 11.02], [4.38, 9.02, 11.1], [1.62, 9.02, 11.1], [6.0, 6.01, 12.07], [3.01, 10.41, 13.05], [3.01, 7.63, 13.05], [1.5, 9.02, 13.14], [4.51, 9.02, 13.14], [0.0, 7.63, 13.22], [0.0, 10.41, 13.22], [3.01, 6.01, 14.2], [4.63, 9.02, 15.18], [1.39, 9.02, 15.18], [0.0, 10.53, 15.26], [0.0, 7.52, 15.26], [1.39, 6.01, 15.35], [4.63, 6.01, 15.35], [3.01, 9.02, 16.33], [6.01, 7.4, 17.31], [6.01, 10.64, 17.31], [4.51, 6.01, 17.39], [1.5, 6.01, 17.39], [3.01, 10.64, 17.47], [3.01, 7.4, 17.47], [0.0, 9.02, 18.45], [1.62, 6.01, 19.43], [4.39, 6.01, 19.43], [3.01, 7.52, 19.52], [3.01, 10.53, 19.52], [4.39, 9.02, 19.6], [1.62, 9.02, 19.6], [0.0, 6.01, 20.58], [3.01, 10.41, 21.56], [3.01, 7.63, 21.56], [1.5, 9.02, 21.64], [4.51, 9.02, 21.64], [0.0, 7.63, 21.72], [0.0, 10.41, 21.72], [3.01, 6.01, 22.71], [4.63, 9.02, 23.69], [1.39, 9.02, 23.69], [6.01, 10.53, 23.77], [0.0, 7.52, 23.77], [1.39, 6.01, 23.85], [4.63, 6.01, 23.85], [3.01, 9.02, 24.82], [0.02, 7.35, 25.78], [6.01, 10.69, 25.78], [4.53, 5.99, 25.9], [1.53, 5.99, 25.89], [2.99, 10.69, 25.87], [3.03, 7.36, 25.91], [0.05, 9.02, 26.8], [1.69, 6.03, 27.92], [4.45, 6.02, 27.93], [3.09, 7.55, 27.97], [3.1, 10.49, 27.98], [4.48, 9.02, 27.95], [1.7, 9.03, 27.84], [0.08, 5.94, 28.96], [2.95, 7.89, 29.88], [3.84, 9.56, 30.07], [5.11, 11.0, 30.4], [1.29, 0.24, 51.07], [3.02, 1.99, 50.89], [5.79, 4.76, 50.96], [2.8, 7.74, 50.96], [5.58, 10.53, 50.89], [4.3, 0.24, 49.41], [1.26, 3.37, 49.45], [4.3, 6.25, 49.51], [1.33, 9.14, 49.46], [5.94, 1.65, 47.83], [2.71, 4.88, 47.81], [5.88, 7.63, 47.81], [2.66, 10.86, 47.84], [4.3, 3.25, 46.57], [4.3, 9.27, 46.57], [2.68, 1.63, 45.32], [5.92, 4.87, 45.31], [2.68, 7.65, 45.32], [5.92, 10.89, 45.31], [1.29, 3.25, 43.69], [4.3, 0.24, 43.69], [1.29, 9.27, 43.69], [4.3, 6.26, 43.69], [5.67, 1.89, 42.24], [2.94, 4.62, 42.24], [5.67, 7.9, 42.24], [2.94, 10.63, 42.24], [1.29, 0.24, 40.95], [1.29, 6.26, 40.95], [2.93, 1.88, 39.67], [5.67, 4.62, 39.67], [2.93, 7.9, 39.67], [5.67, 10.63, 39.67], [4.3, 0.25, 38.21], [1.29, 3.25, 38.21], [4.3, 6.26, 38.21], [1.29, 9.26, 38.21], [5.93, 1.62, 36.59], [2.67, 4.88, 36.59], [5.93, 7.63, 36.59], [2.67, 10.9, 36.59], [4.3, 3.25, 35.36], [4.3, 9.27, 35.36], [2.9, 1.65, 33.83], [6.03, 4.76, 34.04], [2.76, 7.55, 34.18], [5.62, 11.12, 34.13], [1.48, 3.27, 32.39], [4.21, 0.4, 31.73], [1.3, 9.39, 33.21], [4.69, 5.84, 32.08], [0.19, 1.83, 30.71], [2.6, 4.96, 30.78], [5.4, 8.24, 31.78], [2.18, 10.8, 31.24], [0.71, 8.51, 29.74]], "largest_force_eV_per_A": 0.052}, "notes_on_the_results": {"warnings": ["Alone, the slab of ZnRh₂O₄ has states deep in its gap, as a face that isn't fully reconstructed does. Its bare levels, the dipole and the work may therefore be far from a real surface's, and so may the line-up where the crystals hardly bond.", "AgIn₅Se₈'s bare levels, and so the dipole, are those of its partly filled plane, and may be far from a real surface's. So may the line-up, where the crystals hardly bond.", "The joined cell has rearranged, moving an atom of Ag in AgIn₅Se₈ by 2.3 Å, and another search could end elsewhere."]}, "run_times": ["structure search with the learned potential PET-MAD and D3 (210 atoms): 610 s on 16 vCPUs (AMD EPYC).", "r²SCAN+rVV10 potentials and edges of a bulk crystal in our DFT code, 2 runs (14 atoms): 7 to 10 s each on 16 vCPUs (AMD EPYC).", "HSE06 band edges of a bulk crystal in our DFT code, 2 runs (14 atoms): 17 to 31 s each on 16 vCPUs (AMD EPYC, Intel Xeon).", "r²SCAN+rVV10 relaxation of a slab in our DFT code, 3 runs (56 to 210 atoms): 131 to 2,573 s each on 16 vCPUs (Intel Xeon).", "r²SCAN+rVV10 single point of a slab in our DFT code, 3 runs (56 to 210 atoms): 71 to 319 s each on 16 vCPUs (AMD EPYC, Intel Xeon)."]}